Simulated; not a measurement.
{"formula": "Sr3Pt3Al2", "space_group": "Pnma", "property": "Bader charges", "method": {"name": "r²SCAN, with Bader's analysis of the density", "program": "our DFT code", "known_error": "In our tests on over 100 crystals, our DFT code's and VASP's mean charges of an element differed by 0.01 e in the median, and by about 0.3 e at most, in perchlorates, where our DFT code's match a calculation with all the electrons."}, "notes": ["Sites are numbered by element in the order of the structure's list, and are given only where an element's atoms differ by 0.05 e or more.", "A Bader charge is not an oxidation state: in a salt it's usually smaller, and in an alloy it also counts how the atoms share the space.", "Our own script averages the atoms' charges, and gives any maximum of the density on a bond between two like atoms of a non-metal or metalloid to those atoms.", "Electrons between the atoms, as in an electride, count as an atom's unless the density has a maximum there.", "The values leave out spin–orbit coupling."], "structure": {"cell": {"a": 8.081, "b": 15.017, "c": 6.418}, "sites": [["Sr", "4c", 0.16, 0.25, 0.1007], ["Sr", "8d", -0.0113, 0.6075, 0.353], ["Pt", "4c", 0.3082, 0.25, 0.5423], ["Pt", "8d", 0.1539, 0.0441, 0.1054], ["Al", "8d", 0.1443, 0.5919, 0.8742]], "relaxed_in": "r²SCAN", "starting_structure": "a guess, made by putting other elements into another crystal's structure, and relaxing or resizing it with learned potentials"}, "values": {"mean_charges_e": {"Sr": 1.35, "Pt": -2.41, "Al": 1.58}, "charges_of_unlike_sites_e": {"Sr1": 1.31, "Sr2": 1.37}, "mean_basin_volumes_Å3": {"Sr": 20.0, "Pt": 38.0, "Al": 10.3}}, "ground_state": {"method": "r²SCAN", "program": "our DFT code", "energy_above_hull_meV_per_atom": 2, "magnetic_order": "none"}, "run_times": {"this_property": ["Our DFT code, r²SCAN single point with Bader charges (32 atoms, 126 k-points): 69 s on 16 vCPUs (Intel Xeon)."]}}